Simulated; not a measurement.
{"property": "ideal tensile strength", "host": "CdSe", "host_structure": "wurtzite", "load": "tension along [0 0 0 1]", "series": ["Ideal strengths of wurtzite CdSe", "The ideal strength of wurtzite crystals in tension along [0 0 0 1]"], "definition": "The crystal is stretched along [0 0 0 1], which is z, with its atoms and the other five stresses relaxed. The x axis is along [2 -1 -1 0]. The ideal strength is the first peak of the true stress against the engineering strain, along a path that keeps the cell's periodicity and the symmetry that the load leaves. It is an upper bound for a crystal with no defects, and real ones usually fail far below it.", "method": "r²SCAN, PBEsol and RPBE each relaxed the crystal and followed its own path, in VASP 6.6.1 (a patched build), in a cell of 4 atoms with 1,152 k-points and Gaussian smearing of 0.1 eV. All values are from plane waves to 600 eV and the PAW datasets Cd_GW and Se_GW. Stresses were corrected for the basis's Pulay stress. An optimiser of ours relaxed whatever the load's symmetry leaves free, until what was left should change the stress by about 1% or 0.02 GPa, though a point, even the peak, can be some 6% high where the crystal is about to give way. The highest point was then nudged, within that symmetry, and relaxed again more tightly. A fall of under 2% or 0.03 GPa isn't counted as a peak. The peak is the highest calculated point, so its strain can be off by half a step, and its stress can be about 2% low. HSE06 is a single point at r²SCAN's peak, on 81 k-points. Its stress is the slope of its energy along that path, with r²SCAN's change to the finer mesh added, so it only estimates its own peak. The runs had no spin, and at the highest stress a start from parallel moments found no lower state. r²SCAN's path was tested near its highest stress, and further back if it was unstable there. The test took the phonons by finite displacements (Phonopy), at the 8 wavevectors of a supercell of 32 atoms with 24 k-points, and long waves in every direction from the elastic constants under that stress. It misses instabilities at other wavevectors, and any that has healed by that strain. Wavevectors are in the conventional cell's reciprocal vectors. Gaps are those on the k-mesh. There is no spin–orbit coupling, zero-point motion or temperature.", "known_errors": "On the cases calculated so far, the main method missed its check against published measurements, most of them taken from abstracts or at second hand: the limit in tension should be at least the strength of the best whiskers, nanowires and sheets, and was 2.4 times that at the median of 31 axes. But it was over 10% below in 5, mostly fcc metals along [1 1 0], whose measurements are themselves doubtful. Over all, the order was right in 84% of the pairs whose measurements differ by over 30%. In a sample of cases, a finer k-mesh with less smearing moved most peaks by under 1%, but several metals' by up to 7%. Where a curve pauses, the mesh can also decide whether that pause counts as the first peak, and so change the value severalfold. Single points in a second code, our DFT code, on the same structures gave most peak stresses within 2%, and all over 1 GPa within 6%. Where PBEsol's peak was estimated in the same way as HSE06's, as a test, it missed that functional's own by 1% at the median, but by over 10% in a few cases.", "peak_stress_GPa": {"r2SCAN": 8.61, "PBEsol": 8.92, "RPBE": 5.32, "HSE06": 8.07}, "agreement": "The methods span 3.6 GPa, or 47% of their mean size.", "strain_at_the_peak_percent": {"r2SCAN": 16.5, "PBEsol": 16.8, "RPBE": 12.5}, "how_the_path_ends": {"r2SCAN, PBEsol and RPBE": "The stress passes through a smooth peak."}, "earlier_instability": "In r²SCAN no tested phonon or long wave is clearly unstable at a strain of 15.0%, where the stress is 98% of its highest.", "peak_stress_over_modulus_under_this_load_r2SCAN": 0.148, "unstrained_crystal": {"space_group": "P6_3mc (186)", "conventional_cell_to_which_the_indices_refer": {"r2SCAN": {"a_ang": 4.337, "c_ang": 7.075, "gamma": 120.0}, "PBEsol": {"a_ang": 4.302, "c_ang": 7.023, "gamma": 120.0}, "RPBE": {"a_ang": 4.446, "c_ang": 7.255, "gamma": 120.0}}, "modulus_under_this_load_from_the_elastic_constants_r2SCAN_GPa": 58, "the_same_from_a_parabola_through_the_path's_first_three_points_r2SCAN_GPa": 59, "structure_r2SCAN": {"cell_ang": [[4.337, 0.0, 0.0], [-2.169, 3.756, 0.0], [0.0, 0.0, 7.075]], "atoms_ang": ["Cd 0.000 2.504 0.004", "Cd 2.169 1.252 3.541", "Se 0.000 2.504 2.663", "Se 2.169 1.252 6.201"]}}, "path_r2SCAN": {"columns": ["strain_percent", "stress_GPa", "energy_meV_per_atom", "volume_change_percent", "strain_along_x_percent", "strain_along_y_percent", "the_Cd–Se_bond_that_stretches_most_ang", "gap_eV"], "rows": ["0.0 | 0.0 | 0.0 | 0.0 | 0.0 | 0.0 | 2.659 | 1.09", "1.0 | 0.6 | 0.5 | 0.3 | -0.3 | -0.3 | 2.666 | 1.06", "2.5 | 1.51 | 3.3 | 0.9 | -0.8 | -0.8 | 2.678 | 0.99", "5.0 | 3.08 | 13.4 | 1.9 | -1.5 | -1.5 | 2.701 | 0.88", "7.5 | 4.69 | 30.3 | 2.9 | -2.2 | -2.2 | 2.735 | 0.75", "10.0 | 6.21 | 53.7 | 4.1 | -2.7 | -2.7 | 2.776 | 0.61", "12.5 | 7.56 | 83.0 | 5.4 | -3.2 | -3.2 | 2.831 | 0.48", "15.0 | 8.45 | 116.9 | 7.4 | -3.4 | -3.4 | 2.915 | 0.42", "16.5 | 8.61 | 138.0 | 8.8 | -3.3 | -3.3 | 2.981 | 0.43", "17.5 | 8.6 | 152.9 | 9.9 | -3.3 | -3.3 | 3.028 | 0.44", "18.1 | 8.35 | 161.7 | 10.8 | -3.1 | -3.1 | 3.074 | 0.5", "18.8 | 8.08 | 170.4 | 11.8 | -3.0 | -3.0 | 3.118 | 0.55", "20.0 | 7.23 | 186.6 | 13.9 | -2.6 | -2.6 | 3.222 | 0.69"]}, "tests_of_stability_r2SCAN": {"columns": ["strain_percent", "lowest_phonon", "stiffness_of_the_softest_long_wave_GPa"], "rows": ["15.0 | 0.92 THz at q = (0, 0, 0.5) | 6.9"]}, "path_PBEsol_strain_percent_and_stress_GPa": "0.0 0.0; 1.0 0.6; 2.5 1.52; 5.0 3.09; 7.5 4.69; 10.0 6.23; 12.5 7.6; 15.0 8.61; 16.8 8.92; 17.5 8.89; 18.1 8.83; 18.8 8.62; 20.0 7.81", "path_RPBE_strain_percent_and_stress_GPa": "0.0 0.0; 1.0 0.53; 2.5 1.33; 5.0 2.64; 7.5 3.84; 10.0 4.82; 12.5 5.32; 13.8 5.28; 15.0 4.94", "at_the_highest_stress_r2SCAN": {"space_group": "P6_3mc (186)", "stresses_xx_yy_zz_yz_xz_xy_GPa_tension_positive": [-0.01, -0.01, 8.61, 0.0, 0.0, 0.0], "bonds_in_the_cell_with_their_lengths_unstrained_and_here_ang": ["2 Cd–Se: 2.66 to 2.98", "6 Cd–Se: 2.65 to 2.68"], "structure": {"cell_ang": [[4.193, 0.0, 0.0], [-2.096, 3.631, 0.0], [0.0, 0.0, 8.24]], "atoms_ang": ["Cd 0.000 2.421 0.063", "Cd 2.096 1.210 4.183", "Se 0.000 2.421 3.044", "Se 2.096 1.210 7.164"]}}, "gaps_there_on_HSE06's_mesh_eV": {"HSE06": 0.83, "r2SCAN": 0.42}, "run_times": ["r²SCAN relaxation of the crystal, in VASP (4 atoms): 468 s on 16 vCPUs (AMD EPYC).", "r²SCAN relaxations along the path, in VASP (4 atoms): 1,146 s on 16 vCPUs (AMD EPYC).", "r²SCAN single point at the peak, and a trial of moments, in VASP (4 atoms): 168 s on 16 vCPUs (AMD EPYC).", "HSE06 single point at the peak, in VASP (4 atoms): 225 s on 32 vCPUs (AMD EPYC).", "r²SCAN single point at the peak, in VASP (4 atoms): 29 s on 16 vCPUs (AMD EPYC).", "r²SCAN phonons and stiffness of the unstrained crystal, in VASP (32 atoms): 1,950 s on 32 vCPUs (Intel Xeon).", "r²SCAN phonons and stiffness of the strained crystal, in VASP (32 atoms): 2,811 s on 32 vCPUs (AMD EPYC).", "PBEsol relaxation of the crystal, in VASP (4 atoms): 49 s on 16 vCPUs (AMD EPYC).", "PBEsol relaxations along the path, in VASP (4 atoms): 431 s on 16 vCPUs (AMD EPYC).", "RPBE relaxation of the crystal, in VASP (4 atoms): 102 s on 16 vCPUs (Intel Xeon).", "RPBE relaxations along the path, in VASP (4 atoms): 326 s on 16 vCPUs (AMD EPYC)."]}